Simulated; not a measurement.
{"title": "Diffusion of He through TiSi₂, as an interstitial", "series": ["He in silicides, between the sites", "Light impurities in TiSi₂, between the sites"], "method": "Plane-wave PAW DFT in VASP 6.6.1, in a neutral periodic cell of the ideal crystal, of fixed size, with no spin–orbit coupling. The supercells have no spin, though PBEsol tested the guest's main structures for a moment. The learned potentials PET-MAD-S 1.6 and PET-OMAD-S 1.0 proposed structures and shaped the optimiser's steps, and give none of the values. r²SCAN relaxed them with quicker settings: a coarse 2×2×2 k-mesh, a smearing of 0.2 eV, a cutoff of 400 eV, and softer PAW datasets, some with fewer semicore shells. Those also gave the guest's force constants, by central differences with the host held still. Its final energies are single points at 500 eV, with the recommended or harder datasets, on a 5×5×5 mesh in the coarse mesh's density (Harris's energy), extrapolated from a smearing of 0.1 eV to none. For those each structure was given any symmetry that it had within 0.1 Å, and stretched to those datasets' lattice, which was relaxed at 800 eV. r²SCAN+rVV10, PBEsol and RPBE gave single points at those structures on the coarse mesh, stretched to each one's own lattice (for r²SCAN+rVV10 only to first order, by the pressure), and take r²SCAN's correction for the mesh and its force constants. Each relaxed its own gases and elements.", "search": "Between them the potentials found 13 forms and tried 113 paths. r²SCAN's runs on those that could matter numbered 18 for single points, 3 for relaxations and 6 for searches for saddles. Each new saddle that converged was followed down to its ends. Twenty random cases were searched again, harder and from another seed but with the same potentials. They gave no path that was over 0.02 eV (1%) lower. The guest may push out a host atom that stays near, but the crystal has no other defect. In a real film, grain boundaries are often much faster than the lattice.", "definitions": "A migration barrier is the highest saddle of the lowest path found on which the guest can travel without end in those directions, over its lowest form. Directions are on the conventional cell's three axes. The diffusivity is a lone interstitial's, from harmonic transition-state theory for each hop found, summed over the crystal's network of them. It counts only the guest's own vibrations, and leaves out the host's, tunnelling, recrossing, expansion, melting and changes of phase. The theory fails where a barrier is under a few kT, and an error of 0.1 eV is 0.75 decades at 400 °C. The activation energy and D₀ are those of the tangent to ln D against 1/kT. The permeability is the interstitials' steady flux times a film's thickness, with 1 bar of each named gas on one side and no guest on the other. It assumes a dilute solution, surfaces in equilibrium with the gases, and that no compound of the guest forms, so under a reactive gas it's only a coefficient, to be scaled down to the guest's real activity. A relaxation volume is the defect's swelling of the crystal at a fixed shape: the rise in the cell's pressure times its volume, over the bulk modulus for an even scaling of the perfect crystal. A free crystal's can differ much where the crystal is anisotropic or its atoms shift under pressure, and a small one even in sign. The strain energy is roughly what the even swelling would release, and hasn't been taken off.", "known_errors": "We found no sound measurement for this sort of guest and host, so these values are unchecked. In tests, a still finer mesh moved barriers by up to 0.04 eV (3%) in eight cases, harder datasets at 600 eV by up to 0.01 eV (1%) in six, and a self-consistent density by as much in five. The fine mesh's own correction can be 0.2 eV (about 10%), so the path that the coarse one chose may not be quite the lowest. The cell's size wasn't tested. Relaxation volumes come from the coarse mesh, and were up to 12% off for five interstitials, and probably about 20% for copper's vacancy, though one doubtful test gave 50%. A hop that seemed to lie well under the highest had only one single point, which can miss its top.", "host": {"name": "TiSi₂", "structure": "the C54 phase", "space_group": "Fddd (70)", "r²SCAN lattice constants, Å": [4.783, 8.236, 8.526], "r²SCAN bulk modulus, under a uniform stretch with no relaxation, GPa": 151, "supercell": "96 sites, about 12 Å or more from their images", "formation energy, eV per atom": {"r²SCAN": -0.52, "r²SCAN+rVV10": -0.55, "PBEsol": -0.67, "RPBE": -0.52}, "r²SCAN mean Bader charges, e": {"Ti": 1.23, "Si": -0.62}}, "traps": "In r²SCAN, the Si vacancy binds this guest by 2.65 eV. In r²SCAN, the Ti vacancy binds this guest by 2.72 eV. With vacancies in equilibrium, r²SCAN has at most about 10^-2 of the guests as interstitials at 400 °C. So a measured diffusivity would be that much lower, unless the guest moves faster with vacancies, which wasn't calculated. Such traps lower the effective diffusivity, but not the steady permeation by interstitials.", "values": {"migration barrier in all three dimensions, eV": {"static": {"r²SCAN": 0.25, "r²SCAN+rVV10": 0.27, "PBEsol": 0.24, "RPBE": 0.22}, "with zero-point energies": {"r²SCAN": 0.21, "r²SCAN+rVV10": 0.23, "PBEsol": 0.21, "RPBE": 0.18}}, "agreement": "r²SCAN, r²SCAN+rVV10, PBEsol and RPBE put the lowest static barrier from 0.22 to 0.27 eV, a spread of 20% of r²SCAN's value.", "diffusivity in the fastest direction": {"direction, in r²SCAN at 400 °C": "along [0 0 1]", "log₁₀ D, with D in m²/s": {"100 °C": {"r²SCAN": -9.7, "r²SCAN+rVV10": -9.8, "PBEsol": -9.5, "RPBE": -9.4}, "400 °C": {"r²SCAN": -8.2, "r²SCAN+rVV10": -8.3, "PBEsol": -8.1, "RPBE": -8.1}, "800 °C": {"r²SCAN": -7.5, "r²SCAN+rVV10": -7.5, "PBEsol": -7.5, "RPBE": -7.4}}, "activation energy at 400 °C, eV": {"r²SCAN": 0.25, "r²SCAN+rVV10": 0.26, "PBEsol": 0.22, "RPBE": 0.23}, "log₁₀ D₀ at 400 °C, with D₀ in m²/s": {"r²SCAN": -6.3, "r²SCAN+rVV10": -6.3, "PBEsol": -6.5, "RPBE": -6.4}}, "diffusivity in the slowest direction": {"direction, in r²SCAN at 400 °C": "along [0 1 0]", "log₁₀ D, with D in m²/s": {"100 °C": {"r²SCAN": -9.9, "r²SCAN+rVV10": -10.0, "PBEsol": -10.2, "RPBE": -9.5}, "400 °C": {"r²SCAN": -8.6, "r²SCAN+rVV10": -8.6, "PBEsol": -8.8, "RPBE": -8.3}, "800 °C": {"r²SCAN": -8.0, "r²SCAN+rVV10": -8.0, "PBEsol": -8.1, "RPBE": -7.8}}, "activation energy at 400 °C, eV": {"r²SCAN": 0.21, "r²SCAN+rVV10": 0.22, "PBEsol": 0.24, "RPBE": 0.19}, "log₁₀ D₀ at 400 °C, with D₀ in m²/s": {"r²SCAN": -7.0, "r²SCAN+rVV10": -6.9, "PBEsol": -7.0, "RPBE": -6.9}}, "log₁₀ of the permeability in the fastest direction, in atoms m⁻¹ s⁻¹": {"under He": {"100 °C": {"r²SCAN": -40.9, "r²SCAN+rVV10": -41.2, "PBEsol": -38.9, "RPBE": -41.7}, "400 °C": {"r²SCAN": -15.3, "r²SCAN+rVV10": -15.5, "PBEsol": -14.3, "RPBE": -15.8}, "800 °C": {"r²SCAN": -3.4, "r²SCAN+rVV10": -3.5, "PBEsol": -2.9, "RPBE": -3.7}}}}, "the lowest form, in r²SCAN": {"form": "The guest lies 1.08 Å from the nearest site, which is one of Si. Site with no atom of its own within 0.7 Å: Si (1.1 Å from the guest). An atom of Si (2.1 Å from the guest) lies off the sites, or shares one.", "guest's nearest atoms' distances, Å": {"Ti": [1.75], "Si": [2.08, 2.21]}, "guest's Bader charge, e": -0.13, "guest's Bader volume, Å³": 4.3, "quanta of the guest's vibrations, meV": [54, 62, 109], "relaxation volume, Å³": 11.0, "strain energy of the fixed cell, eV": 0.04, "atoms around the guest (x y z from it, Å)": "Ti -1.57 -0.76 -0.19; Si 1.62 1.12 -0.67; Si -0.49 -0.03 2.16; Si 0.90 -2.22 -0.21; Si -1.55 2.09 -0.24; Ti -0.33 1.35 -2.38; Si -0.32 -1.46 -2.34; Si 2.02 -1.41 1.89; Ti 2.08 1.34 1.90; Si -0.32 2.61 1.90; Si 2.13 -0.21 -2.48; Ti 3.28 -0.73 -0.22; Ti -0.34 -2.77 1.92"}, "the highest saddle for travel in all three dimensions, in r²SCAN": {"on a hop in which": "the guest moves 1.9 Å", "form": "The guest lies 1.26 Å from the nearest site, which is one of Si. Sites with no atom of their own within 0.7 Å: Si (1.3 Å from the guest), Si (1.3 Å from the guest). An atom of Si (2.1 Å from the guest) lies off the sites, or shares one. An atom of Si (2.1 Å from the guest) lies off the sites, or shares one.", "guest's nearest atoms' distances, Å": {"Si": [2.08, 2.08, 2.69, 2.69], "Ti": [2.36, 2.36]}, "guest's Bader charge, e": -0.13, "guest's Bader volume, Å³": 4.8, "quanta of the guest's vibrations across the path, meV": [53, 88], "relaxation volume, Å³": 12.6, "strain energy of the fixed cell, eV": 0.06, "atoms around the guest (x y z from it, Å)": "Si -1.22 -0.72 1.53; Si 1.22 0.72 -1.53; Ti -1.84 -1.05 -1.04; Ti 1.84 1.05 1.04; Si -1.78 1.72 -1.06; Si 1.78 -1.72 1.06; Si -0.61 2.42 1.08; Si 0.61 -2.42 -1.08; Ti -0.60 -3.12 1.05; Ti 0.60 3.12 -1.05; Ti -3.02 1.03 1.08; Ti 3.02 -1.03 -1.08; Ti -0.60 1.03 -3.22; Ti 0.60 -1.03 3.22"}, "path": {"about": "These hops can be repeated without end, with any steps between forms that differ by under 0.35 Å, which are taken to have no barrier and aren't listed. Energies here are r²SCAN's with the quicker settings, which can be 0.1 eV or more off, over form A, which is the lowest. A form with no energy wasn't fully relaxed in DFT, and its shape may be a learned potential's.", "forms": {"A": {"energy, eV": 0.0, "form": "The guest lies 1.08 Å from the nearest site, which is one of Si. Site with no atom of its own within 0.7 Å: Si (1.1 Å from the guest). An atom of Si (2.1 Å from the guest) lies off the sites, or shares one.", "guest's nearest atoms' distances, Å": {"Ti": [1.75], "Si": [2.08, 2.21]}}}, "hops": [{"from": "A", "to": "A", "in which": "the guest moves 1.51 Å", "top, eV": 0.21}, {"from": "A", "to": "A", "in which": "the guest moves 1.9 Å", "top, eV": 0.23}]}, "run_times": ["a perfect crystal, relaxed in r²SCAN in VASP, 4 runs (2 to 6 atoms): 74 to 2,178 s each on 32 vCPUs (AMD EPYC, Intel Xeon).", "a perfect crystal, relaxed in PBEsol in VASP, 3 runs (2 to 6 atoms): 35 to 829 s each on 32 vCPUs (AMD EPYC).", "a perfect crystal, relaxed in RPBE in VASP, 3 runs (2 to 6 atoms): 33 to 1,400 s each on 32 vCPUs (AMD EPYC, Intel Xeon).", "a perfect crystal, relaxed in r²SCAN+rVV10 in VASP, 3 runs (2 to 6 atoms): 77 to 1,338 s each on 32 vCPUs (AMD EPYC).", "a reference gas, relaxed in r²SCAN in VASP, with its vibrations (1 atoms): 48 s on 16 vCPUs (AMD EPYC).", "a reference gas, relaxed in PBEsol in VASP, with its vibrations (1 atoms): 33 s on 16 vCPUs (AMD EPYC).", "a reference gas, relaxed in RPBE in VASP, with its vibrations (1 atoms): 43 s on 16 vCPUs (AMD EPYC).", "a reference gas, relaxed in r²SCAN+rVV10 in VASP, with its vibrations (1 atoms): 65 s on 16 vCPUs (AMD EPYC).", "single points in r²SCAN and r²SCAN+rVV10 in VASP, with Bader charges by critic2, and r²SCAN's levels on the fine mesh, 8 runs (96 to 97 atoms): 1,942 to 5,572 s each on 32 vCPUs (AMD EPYC, Intel Xeon).", "a PBEsol single point in VASP, on the coarse mesh, 8 runs (96 to 97 atoms): 372 to 622 s each on 16 vCPUs (AMD EPYC, Intel Xeon).", "a RPBE single point in VASP, on the coarse mesh, 8 runs (96 to 97 atoms): 393 to 647 s each on 16 vCPUs (AMD EPYC).", "a search for forms and paths with the learned potential PET-MAD-S 1.6, which only proposes structures (97 atoms): 601 s on 8 vCPUs (AMD EPYC).", "a search for forms and paths with the learned potential PET-OMAD-S 1.0, which only proposes structures (97 atoms): 565 s on 8 vCPUs (Intel Xeon).", "the choice of the next runs, with any further paths from the learned potential PET-MAD-S 1.6, 5 runs: 1 to 3 s each on 4 vCPUs (AMD EPYC).", "a r²SCAN single point in VASP, to screen a proposed structure, 18 runs (97 atoms): 294 to 831 s each on 16 vCPUs (AMD EPYC, Intel Xeon).", "a r²SCAN relaxation in VASP, with the guest's force constants, 3 runs (97 atoms): 1,097 to 1,925 s each on 32 vCPUs (AMD EPYC, Intel Xeon).", "a r²SCAN search for a saddle in VASP, with the guest's force constants and a descent to its ends, 6 runs (97 atoms): 545 to 3,956 s each on 32 vCPUs (AMD EPYC, Intel Xeon).", "PBEsol single points in VASP, with and without spin, 2 runs (97 atoms): 979 to 994 s each on 16 vCPUs (AMD EPYC, Intel Xeon)."]}